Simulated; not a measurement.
{"material": "Pm-3m BaZrO₃(100) on R-3c TeO₃(10-11)", "family": "junctions of semiconductors and insulators", "design": {"substrate": "TeO3", "film": "BaZrO3", "fit": 1}, "method": "One abrupt interface between two stoichiometric slabs in vacuum, at 0 K, with the film strained to the substrate. Indices are on the axes of each space group's standard setting. Each crystal was relaxed beforehand in r²SCAN+rVV10 in VASP. The learned potential PET-MAD ranked its faces and endings, and with D3 chose the arrangement, and but for magnetic metals and some other magnets set the film's thinning and inner displacements and each slab's far face, which DFT holds as they are. r²SCAN+rVV10 in our DFT code (PAW, 480 eV, dipole correction) relaxed up to 6 Å on each side of the interface, and the same atoms of each slab alone, for up to three pairs of endings. The values are those of the pair with the highest work of separation less the cost of its two cuts, which is the potential's less what the bare slabs gain in DFT. Band edges are those of the unstrained bulk crystals in HSE06, plus any spin–orbit shift from r²SCAN in VASP, lined up by the atoms' potentials in each slab's middle, and followed to the interface along any field there.", "check_against_measurements": {"summary": "The valence offsets were compared with published measurements on 103 pairs, whatever face was measured, and the conduction offsets on 40, many of them derived from measured gaps. They were 0.91 and 0.93 eV off (root mean square). Half of the valence offsets were within 0.38 eV, but 19 missed by over 1 eV, and the worst by 3.9 eV. Sorted afterwards, those with a face that is said to be made neutral by a partly filled plane, or with a warning of a field, did no better than predicting no change, and those with a gap of over 6 eV were about 1.2 eV off. The work and the dipole are unchecked. About a fifth of the library was added after this comparison: most of its magnets, ordered alloys and semimetals, every crystal of over 24 atoms, and those with Pr, Nd or a noble gas.", "properties": {"valence offset": {"bar": "missed, with a mean error in a change of 0.92 eV, against a bar of 0.35 and 1.76 for predicting no change", "least_change_taken_as_resolved": "0.95 eV"}, "conduction offset": {"bar": "missed, with a mean error in a change of 0.70 eV, against a bar of 0.35 and 1.42 for predicting no change", "least_change_taken_as_resolved": "0.95 eV"}}}, "known_limit": "Our DFT code often warns that a k-mesh, which is shifted off Γ, lacks the crystal's symmetry. For 107 bulk crystals with that warning, the HSE06 gaps were within 0.1 eV of VASP's. Its effect on the slabs is untested.", "warnings": ["Nothing tests how far the two crystals would react in time, or whether this interface could be grown. Other faces, endings or oxygen contents can give very different values."], "caution": "Some of these results are doubtful; see the notes after them.", "substrate": {"formula": "TeO3", "space_group": "R-3c", "lattice_lengths_A": [4.883, 4.883, 13.041], "face": "(10-11)", "cells_in_the_ending": 2, "outer_planes_before_relaxing": "O, O₂ at 0.6 Å, Te₂ at 1.0 Å, O₂ at 1.4 Å", "on_the_relaxed_bare_face": "each element's outermost atom lies at a depth of 0.0 Å for O and 1.3 Å for Te", "hse06_gap_eV": 3.15, "r2scan_rvv10_gap_without_spin_orbit_coupling_eV": 2.13, "spin_orbit_coupling_included": true, "bare_ionisation_energy_eV": 9.05, "bare_electron_affinity_eV": 5.91}, "film": {"formula": "BaZrO3", "space_group": "Pm-3m", "lattice_lengths_A": [4.195, 4.195, 4.195], "face": "(100)", "cells_in_the_ending": 1, "outer_planes_before_relaxing": "ZrO₂, BaO at 2.1 Å", "on_the_relaxed_bare_face": "each element's outermost atom lies at a depth of 0.0 Å for O, 0.1 Å for Zr and 2.0 Å for Ba", "note": "The lattice lengths are the unstrained crystal's, and the bare levels the strained film's.", "hse06_gap_eV": 4.68, "r2scan_rvv10_gap_without_spin_orbit_coupling_eV": 3.74, "spin_orbit_coupling_included": true, "bare_ionisation_energy_eV": 6.54, "bare_electron_affinity_eV": 1.86}, "fit": "5 cells of BaZrO₃(100) on 4 of TeO₃(10-11), with [02-1] along [10-1-2], in 89.3 Å² and 269 atoms; the film is strained by +4.1% and −2.6% in the plane and −0.1% along its normal", "values": {"valence_offset_eV": 1.38, "conduction_offset_eV": 2.92, "work_of_separation_J_per_m2": 1.24, "shortest_distance_across_A": 1.88, "interface_dipole_eV": -1.13, "alignment": "staggered (type II), with the lower conduction edge in TeO₃ and the higher valence edge in BaZrO₃"}, "standard_errors": {"valence_offset_eV": 0.13, "conduction_offset_eV": 0.13, "interface_dipole_eV": 0.13}, "definitions": {"valence_offset_eV": "The film's valence edge less the substrate's.", "conduction_offset_eV": "The film's conduction edge less the substrate's.", "work_of_separation_J_per_m2": "The energy to part the interface into two relaxed slabs, with the film still strained.", "shortest_distance_across_A": "The shortest distance between an atom of the substrate and one of the film.", "interface_dipole_eV": "How far joining raises the film's levels against the substrate's, from where a common vacuum level puts them.", "standard_errors": "Rough allowances for tied endings, a field in a slab, charge in r²SCAN's bands or a semimetal's gap on the k-mesh. They aren't statistical, and leave out the method's own error."}, "search": ["the learned potential PET-MAD, with D3's dispersion, relaxed 32 placings of 2 pairs of endings, and has a work of separation of 1.47 J/m² for this one", "TeO₃(10-11) is made neutral by a partly filled outer plane, and ends, before relaxing and in 2 cells of its face, in O, O₂ at 0.6 Å, Te₂ at 1.0 Å, O₂ at 1.4 Å", "BaZrO₃ ends, before relaxing and in one cell of its face, in ZrO₂, BaO at 2.1 Å"], "other_endings": ["in the same DFT with BaZrO₃ ending in BaO, ZrO₂ at 2.1 Å, which ranks 0.10 J/m² behind: valence offset +1.27 eV, conduction offset +2.81 eV, dipole −2.95 eV and work of separation 1.13 J/m², with a bare ionisation energy of 4.83 eV for BaZrO₃ and O–Te nearest across (its joined cell's furthest atom, of O, moved 2.51 Å; less sure, for a field in a slab, next to no gap in the joined cell, states deep in a bare slab's gap, a rearranged joined cell, a rearranged bare slab and the start of a reaction or of mixing)"], "bonding": "shortest distance across 1.88 Å (O–Te, the film's atom first); contacts within 1.17 times their covalent radii and 0.7 Å of both atoms' shortest: O–Te 1.1 per nm² at 1.88 Å, Zr–O 7.8 per nm² at 2.07–2.77 Å", "structure": {"cell_A": [[0.0, 9.14, 0.0], [-9.766, 0.0, 0.0], [0.0, 0.0, 53.76]], "symbols": "O O O Te Te O O O O O O Te Te O O O O O O Te Te O O O O O O Te Te O O O O O O Te Te O O O O O O Te Te O O O O O O Te Te O O O O O O Te Te O O O O O O Te Te O O O O O O Te Te O O O O O O Te Te O O O O O O Te Te O O O O O O Te Te O O O O O O Te Te O O O O O O Te Te O O O O O O Te Te O O O O O O Te Te O O O O O O Te Te O O O Ba O Zr O O Ba O Zr O O Ba O Zr O O Ba O Zr O O Ba O Zr O O Ba O Zr O O Ba O Zr O O Ba O Zr O O Ba O Zr O O Ba O Zr O O Ba O Zr O O Ba O Zr O O Ba O Zr O O Ba O Zr O O Ba O Zr O O Ba O Zr O O Ba O Zr O O Ba O Zr O O Ba O Zr O O Ba O Zr O O Ba O Zr O O Ba O Zr O O Ba O Zr O O Ba O Zr O O Ba O Zr O O", "substrate_atoms": 144, "positions_from_the_learned_potential_A": [[-4.56, 8.35, 7.34], [-3.84, 1.89, 7.42], [-0.16, 7.19, 7.69], [-9.71, 0.93, 8.59], [-2.5, 5.6, 8.62], [-1.66, 0.05, 8.98], [-4.05, 4.58, 8.93], [-0.73, 2.49, 9.48], [-3.14, 7.11, 9.54], [-4.0, 0.4, 10.23], [-1.56, 4.99, 10.13], [-9.76, 3.9, 10.59], [-2.4, 8.54, 10.66], [-3.29, 2.91, 10.99], [-0.84, 7.5, 11.0], [-1.65, 0.86, 11.61], [-4.14, 5.4, 11.55], [-0.85, 3.31, 12.19], [-3.28, 7.87, 12.21], [-2.43, 2.3, 12.65], [-9.76, 6.85, 12.64], [-4.0, 1.29, 13.03], [-1.57, 5.85, 13.04], [-3.13, 3.76, 13.65], [-0.69, 8.33, 13.65], [-1.56, 1.66, 14.21], [-4.01, 6.23, 14.21], [-2.44, 5.23, 14.65], [-0.0, 0.66, 14.65], [-0.88, 4.23, 15.09], [-3.32, 8.8, 15.09], [-4.2, 2.13, 15.66], [-1.76, 6.69, 15.66], [-3.32, 4.59, 16.22], [-0.88, 0.02, 16.22], [-0.0, 3.59, 16.66], [-2.44, 8.16, 16.66], [-1.56, 2.59, 17.1], [-4.01, 7.16, 17.1], [-0.69, 5.06, 17.67], [-3.13, 0.49, 17.67], [-4.01, 2.96, 18.23], [-1.56, 7.53, 18.23], [-0.0, 6.53, 18.67], [-2.44, 1.96, 18.67], [-3.32, 5.53, 19.11], [-0.88, 0.96, 19.11], [-1.76, 3.43, 19.68], [-4.2, 8.0, 19.68], [-0.87, 5.89, 20.28], [-3.3, 1.34, 20.28], [-2.46, 4.89, 20.69], [-0.0, 0.33, 20.7], [-4.05, 3.88, 21.12], [-1.55, 8.44, 21.15], [-3.15, 6.35, 21.7], [-0.76, 1.8, 21.71], [-1.65, 4.27, 22.36], [-3.98, 8.82, 22.29], [-2.37, 7.77, 22.76], [-0.1, 3.25, 22.78], [-0.74, 6.74, 23.15], [-3.37, 2.17, 23.04], [-4.18, 4.67, 23.76], [-1.69, 0.15, 23.8], [-3.3, 7.12, 24.27], [-0.93, 2.5, 24.36], [-9.58, 6.3, 24.85], [-2.65, 1.56, 24.66], [-1.15, 7.28, 25.64], [-3.84, 0.44, 25.56], [-3.0, 3.05, 25.69], [-9.45, 8.35, 7.34], [-8.72, 1.89, 7.42], [-5.05, 7.19, 7.69], [-4.83, 0.93, 8.59], [-7.38, 5.6, 8.62], [-6.54, 0.05, 8.98], [-8.93, 4.58, 8.93], [-5.62, 2.49, 9.48], [-8.02, 7.11, 9.54], [-8.88, 0.4, 10.23], [-6.44, 4.99, 10.13], [-4.88, 3.9, 10.59], [-7.28, 8.54, 10.66], [-8.17, 2.91, 10.99], [-5.72, 7.5, 11.0], [-6.53, 0.86, 11.61], [-9.03, 5.4, 11.55], [-5.73, 3.31, 12.19], [-8.16, 7.87, 12.21], [-7.32, 2.3, 12.65], [-4.87, 6.85, 12.64], [-8.89, 1.29, 13.03], [-6.45, 5.85, 13.04], [-8.01, 3.76, 13.65], [-5.57, 8.33, 13.65], [-6.45, 1.66, 14.21], [-8.89, 6.23, 14.21], [-7.32, 5.23, 14.65], [-4.88, 0.66, 14.65], [-5.76, 4.23, 15.09], [-8.2, 8.8, 15.09], [-9.08, 2.13, 15.66], [-6.64, 6.69, 15.66], [-8.2, 4.59, 16.22], [-5.76, 0.02, 16.22], [-4.88, 3.59, 16.66], [-7.32, 8.16, 16.66], [-6.45, 2.59, 17.1], [-8.89, 7.16, 17.1], [-5.57, 5.06, 17.67], [-8.01, 0.49, 17.67], [-8.89, 2.96, 18.23], [-6.45, 7.53, 18.23], [-4.88, 6.53, 18.67], [-7.32, 1.96, 18.67], [-8.2, 5.53, 19.11], [-5.76, 0.96, 19.11], [-6.64, 3.43, 19.68], [-9.08, 8.0, 19.68], [-5.77, 5.91, 20.29], [-8.21, 1.36, 20.29], [-7.35, 4.9, 20.71], [-4.86, 0.33, 20.71], [-8.97, 3.96, 21.22], [-6.46, 8.47, 21.11], [-8.05, 6.36, 21.78], [-5.66, 1.78, 21.7], [-6.5, 4.28, 22.34], [-8.88, 8.89, 22.34], [-7.3, 7.87, 22.71], [-4.94, 3.25, 22.7], [-5.75, 6.86, 23.18], [-8.23, 2.3, 23.11], [-9.21, 4.59, 24.08], [-6.56, 0.16, 23.81], [-8.08, 7.31, 24.39], [-5.72, 2.56, 24.33], [-4.95, 6.12, 24.77], [-7.42, 1.67, 24.7], [-6.47, 5.17, 25.33], [-8.68, 0.65, 25.6], [-7.67, 2.93, 26.05], [-1.94, 0.75, 46.26], [-4.84, 8.96, 46.42], [-4.86, 8.97, 44.39], [-3.86, 1.65, 44.35], [-2.9, 8.05, 44.38], [-1.93, 0.74, 42.22], [-4.85, 8.97, 42.24], [-4.85, 8.97, 40.16], [-3.88, 1.66, 40.16], [-2.9, 8.06, 40.16], [-1.92, 0.74, 38.07], [-4.85, 8.97, 38.07], [-4.85, 8.97, 35.97], [-3.88, 1.66, 35.97], [-2.9, 8.06, 35.97], [-1.92, 0.74, 33.88], [-4.85, 8.97, 33.88], [-4.87, 8.95, 31.74], [-3.86, 1.64, 31.83], [-2.88, 8.05, 31.75], [-1.88, 0.82, 29.72], [-5.03, 8.86, 29.69], [-4.83, 9.1, 27.58], [-3.86, 1.66, 28.11], [-2.95, 8.1, 28.02], [-5.84, 2.58, 46.26], [-8.75, 1.65, 46.42], [-8.77, 1.66, 44.39], [-7.77, 3.48, 44.35], [-6.8, 0.74, 44.38], [-5.84, 2.57, 42.22], [-8.76, 1.65, 42.24], [-8.76, 1.66, 40.16], [-7.78, 3.49, 40.16], [-6.81, 0.74, 40.16], [-5.83, 2.57, 38.07], [-8.76, 1.66, 38.07], [-8.76, 1.66, 35.97], [-7.78, 3.49, 35.97], [-6.81, 0.74, 35.97], [-5.83, 2.57, 33.88], [-8.76, 1.66, 33.88], [-8.76, 1.64, 31.74], [-7.76, 3.48, 31.8], [-6.8, 0.72, 31.86], [-5.88, 2.54, 29.69], [-8.73, 1.54, 29.71], [-8.81, 1.71, 27.57], [-7.88, 3.59, 28.25], [-6.69, 0.79, 27.69], [-3.89, 6.23, 46.26], [-6.79, 5.3, 46.42], [-6.81, 5.32, 44.39], [-5.82, 7.13, 44.35], [-4.85, 4.39, 44.38], [-3.88, 6.23, 42.22], [-6.8, 5.31, 42.24], [-6.81, 5.31, 40.16], [-5.83, 7.14, 40.16], [-4.85, 4.4, 40.16], [-3.88, 6.23, 38.07], [-6.81, 5.31, 38.07], [-6.81, 5.31, 35.97], [-5.83, 7.14, 35.97], [-4.85, 4.4, 35.97], [-3.88, 6.23, 33.88], [-6.81, 5.31, 33.88], [-6.86, 5.35, 31.71], [-5.78, 7.11, 31.94], [-4.87, 4.39, 31.79], [-4.08, 6.22, 29.58], [-6.84, 5.55, 29.64], [-6.73, 5.06, 27.39], [-5.79, 7.08, 27.45], [-4.92, 4.31, 27.78], [-7.8, 8.06, 46.26], [-0.93, 7.13, 46.42], [-0.95, 7.14, 44.39], [-9.72, 8.96, 44.35], [-8.76, 6.22, 44.38], [-7.79, 8.06, 42.22], [-0.94, 7.14, 42.24], [-0.95, 7.14, 40.16], [-9.74, 8.97, 40.16], [-8.76, 6.23, 40.16], [-7.78, 8.06, 38.07], [-0.95, 7.14, 38.07], [-0.95, 7.14, 35.97], [-9.74, 8.97, 35.97], [-8.76, 6.23, 35.97], [-7.78, 8.06, 33.88], [-0.95, 7.14, 33.88], [-0.95, 7.14, 31.76], [-9.76, 8.97, 31.9], [-8.75, 6.22, 31.92], [-7.75, 8.1, 29.49], [-0.67, 7.0, 29.71], [-1.21, 7.27, 27.71], [-0.0, 8.95, 27.88], [-8.91, 5.91, 26.6], [-9.75, 4.4, 46.26], [-2.89, 3.48, 46.42], [-2.91, 3.49, 44.39], [-1.91, 5.3, 44.35], [-0.94, 2.56, 44.38], [-9.74, 4.4, 42.22], [-2.9, 3.48, 42.24], [-2.9, 3.49, 40.16], [-1.92, 5.31, 40.16], [-0.95, 2.57, 40.16], [-9.74, 4.4, 38.07], [-2.9, 3.49, 38.07], [-2.9, 3.49, 35.97], [-1.92, 5.31, 35.97], [-0.95, 2.57, 35.97], [-9.74, 4.4, 33.88], [-2.9, 3.49, 33.88], [-2.94, 3.51, 31.78], [-1.91, 5.31, 31.92], [-0.93, 2.58, 31.83], [-0.07, 4.38, 29.7], [-2.81, 3.53, 29.77], [-2.88, 3.48, 27.69], [-2.03, 5.34, 27.83], [-0.92, 2.57, 27.78]], "relaxed_positions_A": [[-4.56, 8.35, 7.34], [-3.84, 1.89, 7.42], [-0.16, 7.19, 7.69], [-9.71, 0.93, 8.59], [-2.5, 5.6, 8.62], [-1.66, 0.05, 8.98], [-4.05, 4.58, 8.93], [-0.73, 2.49, 9.48], [-3.14, 7.11, 9.54], [-4.0, 0.4, 10.23], [-1.56, 4.99, 10.13], [-9.76, 3.9, 10.59], [-2.4, 8.54, 10.66], [-3.29, 2.91, 10.99], [-0.84, 7.5, 11.0], [-1.65, 0.86, 11.61], [-4.14, 5.4, 11.55], [-0.85, 3.31, 12.19], [-3.28, 7.87, 12.21], [-2.43, 2.3, 12.65], [-9.76, 6.85, 12.64], [-4.0, 1.29, 13.03], [-1.57, 5.85, 13.04], [-3.13, 3.76, 13.65], [-0.69, 8.33, 13.65], [-1.56, 1.66, 14.21], [-4.01, 6.23, 14.21], [-2.44, 5.23, 14.65], [0.0, 0.66, 14.65], [-0.88, 4.23, 15.09], [-3.32, 8.8, 15.09], [-4.2, 2.13, 15.66], [-1.76, 6.69, 15.66], [-3.32, 4.59, 16.22], [-0.88, 0.02, 16.22], [0.0, 3.59, 16.66], [-2.44, 8.16, 16.66], [-1.56, 2.59, 17.1], [-4.01, 7.16, 17.1], [-0.69, 5.06, 17.67], [-3.13, 0.49, 17.67], [-4.01, 2.96, 18.23], [-1.56, 7.53, 18.23], [0.0, 6.53, 18.67], [-2.44, 1.96, 18.67], [-3.32, 5.53, 19.11], [-0.88, 0.96, 19.11], [-1.76, 3.43, 19.68], [-4.2, 8.0, 19.68], [-0.88, 5.88, 20.23], [-3.31, 1.34, 20.24], [-2.46, 4.89, 20.7], [0.01, 0.33, 20.71], [-4.04, 3.9, 21.13], [-1.53, 8.45, 21.14], [-3.1, 6.37, 21.66], [-0.71, 1.81, 21.68], [-1.62, 4.25, 22.31], [-3.95, 8.82, 22.25], [-2.34, 7.77, 22.76], [-0.08, 3.25, 22.78], [-0.72, 6.74, 23.12], [-3.38, 2.18, 23.04], [-4.21, 4.69, 23.74], [-1.68, 0.18, 23.73], [-3.26, 7.11, 24.2], [-0.93, 2.53, 24.33], [-9.6, 6.3, 24.82], [-2.65, 1.57, 24.65], [-1.1, 7.35, 25.6], [-3.81, 0.43, 25.51], [-3.03, 3.06, 25.64], [-9.45, 8.35, 7.34], [-8.72, 1.89, 7.42], [-5.05, 7.19, 7.69], [-4.83, 0.93, 8.59], [-7.38, 5.6, 8.62], [-6.54, 0.05, 8.98], [-8.93, 4.58, 8.93], [-5.62, 2.49, 9.48], [-8.02, 7.11, 9.54], [-8.88, 0.4, 10.23], [-6.44, 4.99, 10.13], [-4.88, 3.9, 10.59], [-7.28, 8.54, 10.66], [-8.17, 2.91, 10.99], [-5.72, 7.5, 11.0], [-6.53, 0.86, 11.61], [-9.03, 5.4, 11.55], [-5.73, 3.31, 12.19], [-8.16, 7.87, 12.21], [-7.32, 2.3, 12.65], [-4.87, 6.85, 12.64], [-8.89, 1.29, 13.03], [-6.45, 5.85, 13.04], [-8.01, 3.76, 13.65], [-5.57, 8.33, 13.65], [-6.45, 1.66, 14.21], [-8.89, 6.23, 14.21], [-7.32, 5.23, 14.65], [-4.88, 0.66, 14.65], [-5.76, 4.23, 15.09], [-8.2, 8.8, 15.09], [-9.08, 2.13, 15.66], [-6.64, 6.69, 15.66], [-8.2, 4.59, 16.22], [-5.76, 0.02, 16.22], [-4.88, 3.59, 16.66], [-7.32, 8.16, 16.66], [-6.45, 2.59, 17.1], [-8.89, 7.16, 17.1], [-5.57, 5.06, 17.67], [-8.01, 0.49, 17.67], [-8.89, 2.96, 18.23], [-6.45, 7.53, 18.23], [-4.88, 6.53, 18.67], [-7.32, 1.96, 18.67], [-8.2, 5.53, 19.11], [-5.76, 0.96, 19.11], [-6.64, 3.43, 19.68], [-9.08, 8.0, 19.68], [-5.78, 5.9, 20.25], [-8.21, 1.35, 20.25], [-7.35, 4.9, 20.72], [-4.86, 0.33, 20.72], [-8.94, 3.95, 21.21], [-6.44, 8.48, 21.12], [-8.01, 6.38, 21.76], [-5.62, 1.8, 21.68], [-6.48, 4.28, 22.3], [-8.85, 8.87, 22.29], [-7.27, 7.87, 22.72], [-4.93, 3.26, 22.72], [-5.73, 6.87, 23.19], [-8.23, 2.3, 23.12], [-9.18, 4.62, 24.0], [-6.57, 0.17, 23.8], [-8.09, 7.3, 24.36], [-5.75, 2.56, 24.32], [-4.95, 6.13, 24.81], [-7.44, 1.66, 24.71], [-6.49, 5.19, 25.31], [-8.72, 0.64, 25.55], [-7.77, 2.93, 26.01], [-1.96, 0.73, 46.23], [-4.86, 8.94, 46.39], [-4.88, 8.95, 44.36], [-3.88, 1.63, 44.31], [-2.91, 8.03, 44.34], [-1.95, 0.73, 42.18], [-4.87, 8.95, 42.21], [-4.87, 8.95, 40.13], [-3.89, 1.64, 40.13], [-2.92, 8.04, 40.13], [-1.94, 0.73, 38.03], [-4.87, 8.95, 38.03], [-4.87, 8.95, 35.94], [-3.89, 1.64, 35.94], [-2.92, 8.04, 35.94], [-1.94, 0.73, 33.84], [-4.87, 8.95, 33.84], [-4.87, 8.95, 31.74], [-3.89, 1.63, 31.76], [-2.9, 8.04, 31.71], [-1.91, 0.79, 29.71], [-5.02, 8.88, 29.65], [-4.84, 9.09, 27.57], [-3.86, 1.65, 28.06], [-2.96, 8.07, 27.96], [-5.86, 2.56, 46.23], [-8.76, 1.63, 46.39], [-8.78, 1.64, 44.36], [-7.79, 3.46, 44.31], [-6.82, 0.72, 44.34], [-5.85, 2.56, 42.18], [-8.77, 1.64, 42.21], [-8.78, 1.64, 40.13], [-7.8, 3.47, 40.13], [-6.82, 0.73, 40.13], [-5.85, 2.56, 38.03], [-8.78, 1.64, 38.03], [-8.78, 1.64, 35.94], [-7.8, 3.47, 35.94], [-6.82, 0.73, 35.94], [-5.85, 2.56, 33.84], [-8.78, 1.64, 33.84], [-8.77, 1.63, 31.75], [-7.8, 3.47, 31.74], [-6.82, 0.72, 31.8], [-5.86, 2.53, 29.67], [-8.73, 1.56, 29.67], [-8.84, 1.68, 27.54], [-7.86, 3.57, 28.2], [-6.68, 0.79, 27.58], [-3.91, 6.22, 46.23], [-6.81, 5.29, 46.39], [-6.83, 5.3, 44.36], [-5.83, 7.12, 44.31], [-4.87, 4.38, 44.34], [-3.9, 6.21, 42.18], [-6.82, 5.29, 42.21], [-6.82, 5.3, 40.13], [-5.85, 7.13, 40.13], [-4.87, 4.38, 40.13], [-3.89, 6.21, 38.03], [-6.82, 5.3, 38.03], [-6.82, 5.3, 35.94], [-5.85, 7.13, 35.94], [-4.87, 4.38, 35.94], [-3.89, 6.21, 33.84], [-6.82, 5.3, 33.84], [-6.87, 5.31, 31.73], [-5.83, 7.1, 31.79], [-4.89, 4.38, 31.75], [-4.05, 6.2, 29.61], [-6.91, 5.45, 29.59], [-6.71, 5.1, 27.38], [-5.87, 7.07, 27.55], [-4.91, 4.32, 27.73], [-7.81, 8.04, 46.23], [-0.95, 7.11, 46.39], [-0.97, 7.13, 44.36], [-9.74, 8.94, 44.31], [-8.77, 6.2, 44.34], [-7.81, 8.04, 42.18], [-0.96, 7.12, 42.21], [-0.96, 7.13, 40.13], [-9.75, 8.95, 40.13], [-8.78, 6.21, 40.13], [-7.8, 8.04, 38.03], [-0.96, 7.13, 38.03], [-0.96, 7.13, 35.94], [-9.75, 8.95, 35.94], [-8.78, 6.21, 35.94], [-7.8, 8.04, 33.84], [-0.96, 7.13, 33.84], [-0.96, 7.12, 31.75], [-9.77, 8.96, 31.8], [-8.77, 6.21, 31.85], [-7.74, 8.08, 29.54], [-0.71, 7.01, 29.67], [-1.24, 7.23, 27.67], [0.03, 8.93, 27.88], [-8.95, 5.87, 26.53], [-9.77, 4.39, 46.23], [-2.9, 3.46, 46.39], [-2.92, 3.47, 44.36], [-1.93, 5.29, 44.31], [-0.96, 2.55, 44.34], [-9.76, 4.38, 42.18], [-2.91, 3.47, 42.21], [-2.92, 3.47, 40.13], [-1.94, 5.3, 40.13], [-0.96, 2.56, 40.13], [-9.75, 4.38, 38.03], [-2.92, 3.47, 38.03], [-2.92, 3.47, 35.94], [-1.94, 5.3, 35.94], [-0.96, 2.56, 35.94], [-9.75, 4.38, 33.84], [-2.92, 3.47, 33.84], [-2.95, 3.49, 31.77], [-1.95, 5.31, 31.82], [-0.94, 2.57, 31.78], [-0.08, 4.36, 29.7], [-2.84, 3.52, 29.73], [-2.89, 3.47, 27.67], [-2.02, 5.33, 27.79], [-0.93, 2.54, 27.72]], "largest_force_eV_per_A": 0.065}, "notes_on_the_results": {"warnings": ["The slab of TeO₃ carries a field, by which its levels are put 0.89 eV higher at the interface than in its middle. The values are less sure for that.", "Alone, the slab of TeO₃ has states deep in its gap, as a face that isn't fully reconstructed does. Its bare levels, the dipole and the work may therefore be far from a real surface's, and so may the line-up where the crystals hardly bond.", "The joined cell has rearranged, moving an atom of O in TeO₃ by 2.2 Å, and another search could end elsewhere.", "Alone, the slab of TeO₃ has rearranged, moving an atom of O by 3.0 Å. Its bare levels are that slab's, and the work is measured against it."]}, "run_times": ["structure search with the learned potential PET-MAD and D3 (269 atoms): 1,192 s on 16 vCPUs (AMD EPYC).", "r²SCAN+rVV10 potentials and edges of a bulk crystal in our DFT code, 2 runs (5 to 8 atoms): 5 to 7 s each on 16 vCPUs (AMD EPYC, Intel Xeon).", "HSE06 band edges of a bulk crystal in our DFT code, 2 runs (5 to 8 atoms): 5 to 11 s each on 16 vCPUs (AMD EPYC).", "r²SCAN+rVV10 relaxation of a slab in our DFT code, 5 runs (125 to 269 atoms): 85 to 1,745 s each on 16 vCPUs (Intel Xeon).", "r²SCAN+rVV10 single point of a slab in our DFT code, 5 runs (125 to 269 atoms): 67 to 350 s each on 16 vCPUs (Intel Xeon)."]}